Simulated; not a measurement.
{"series": "On SnF₄(001), one Sn atom takes one py after another", "what_changes": "their number", "about": "These values are gathered from the members' own records, and the series may have further members that aren't given here. A pair of members is compared in the methods that have both. The methods disagree on it if two put it in opposite orders, each by more than any stated margin, and it's otherwise too close to tell if one is within that margin. Signs are counted likewise. A percentage is null where the mean size is within the margin. Agreement between methods doesn't show that they're right.", "quantities": [{"quantity": "the energy to take up the last ligand, in eV", "methods_and_checks": ["A model of a step in thermal atomic layer etching. Materials and reagents are varied systematically, so this pair needn't be a known or workable etch. Each value is the energy of its equation's right side less the left, so a large positive one is a very unfavourable step. What isn't in square brackets is a gas. Each gas is the one written molecule, though some would condense or form dimers, as those of Al and Ga do strongly. Plane-wave PAW DFT, with no zero-point terms. Learned potentials proposed the structures, r²SCAN+rVV10 converged them, and any other method is a single point on those. RPBE has no dispersion term, so can put a state that dispersion binds, as it does a large adsorbed molecule, far too high. This sort of step hasn't been checked against measurements on surfaces. With two or more ligands on the atom, one search alone can miss a far lower form. "], "members": [{"member": "1", "note": "[surface] + pyridine → [Sn with 1 py]. py is pyridine.", "r²SCAN+rVV10": -1.9, "HSE06-D3(BJ)": -1.67, "rev-vdW-DF2": -1.98, "RPBE": -1.28, "ωB97M-V": -1.86}, {"member": "2", "note": "[Sn with 1 py] + pyridine → [Sn with 2 py]. py is pyridine. By a learned potential, the surface with 2 py on its Sn atom is metastable by about 0.2 eV.", "r²SCAN+rVV10": -0.81, "HSE06-D3(BJ)": -0.66, "rev-vdW-DF2": -0.68, "RPBE": 0.48, "ωB97M-V": -0.77}], "agreement": {"margin": 0.03, "all methods but RPBE": {"on_each_member's_sign": {"agree": 2, "disagree": 0}, "on_each_pair's_order": {"agree": 1, "disagree": 0}}, "all methods": {"on_each_member's_sign": {"agree": 1, "disagree": 1}, "on_each_pair's_order": {"agree": 1, "disagree": 0}}, "HSE06-D3(BJ) against r²SCAN+rVV10": {"on_each_member's_sign": {"agree": 2, "disagree": 0}, "on_each_pair's_order": {"agree": 1, "disagree": 0}, "mean_difference": 0.19, "mean_absolute_difference_as_percent_of_the_mean_size": 14.0, "mean_absolute_difference_in_changes_between_members_as_percent_of_their_mean_size": 7.3}, "rev-vdW-DF2 against r²SCAN+rVV10": {"on_each_member's_sign": {"agree": 2, "disagree": 0}, "on_each_pair's_order": {"agree": 1, "disagree": 0}, "mean_difference": 0.025, "mean_absolute_difference_as_percent_of_the_mean_size": 7.7, "mean_absolute_difference_in_changes_between_members_as_percent_of_their_mean_size": 19.3}, "ωB97M-V against r²SCAN+rVV10": {"on_each_member's_sign": {"agree": 2, "disagree": 0}, "on_each_pair's_order": {"agree": 1, "disagree": 0}, "mean_difference": 0.04, "mean_absolute_difference_as_percent_of_the_mean_size": 3.0, "mean_absolute_difference_in_changes_between_members_as_percent_of_their_mean_size": 0.0}, "RPBE against r²SCAN+rVV10": {"on_each_member's_sign": {"agree": 1, "disagree": 1}, "on_each_pair's_order": {"agree": 1, "disagree": 0}, "mean_difference": 0.955, "mean_absolute_difference_as_percent_of_the_mean_size": 70.5, "mean_absolute_difference_in_changes_between_members_as_percent_of_their_mean_size": 61.5}}}, {"quantity": "the energy for the atom to leave with its ligands, in eV", "methods_and_checks": ["A model of a step in thermal atomic layer etching. Materials and reagents are varied systematically, so this pair needn't be a known or workable etch. Each value is the energy of its equation's right side less the left, so a large positive one is a very unfavourable step. What isn't in square brackets is a gas. Each gas is the one written molecule, though some would condense or form dimers, as those of Al and Ga do strongly. Plane-wave PAW DFT, with no zero-point terms. Learned potentials proposed the structures, r²SCAN+rVV10 converged them, and any other method is a single point on those. RPBE has no dispersion term, so can put a state that dispersion binds, as it does a large adsorbed molecule, far too high. This sort of step hasn't been checked against measurements on surfaces. With two or more ligands on the atom, one search alone can miss a far lower form. "], "members": [{"member": "1", "note": "[Sn with 1 py] → [vacancy] + SnF₄(py).", "r²SCAN+rVV10": 5.0, "HSE06-D3(BJ)": 4.39, "rev-vdW-DF2": 3.97, "RPBE": 1.87, "ωB97M-V": 4.79}, {"member": "2", "note": "[Sn with 2 py] → [vacancy] + SnF₄(py)₂. By a learned potential, the surface with 2 py on its Sn atom is metastable by about 0.2 eV.", "r²SCAN+rVV10": 4.5, "HSE06-D3(BJ)": 3.85, "rev-vdW-DF2": 3.5, "RPBE": 0.68, "ωB97M-V": 4.31}], "agreement": {"margin": 0.03, "all methods but RPBE": {"on_each_member's_sign": {"agree": 2, "disagree": 0}, "on_each_pair's_order": {"agree": 1, "disagree": 0}}, "all methods": {"on_each_member's_sign": {"agree": 2, "disagree": 0}, "on_each_pair's_order": {"agree": 1, "disagree": 0}}, "HSE06-D3(BJ) against r²SCAN+rVV10": {"on_each_member's_sign": {"agree": 2, "disagree": 0}, "on_each_pair's_order": {"agree": 1, "disagree": 0}, "mean_difference": -0.63, "mean_absolute_difference_as_percent_of_the_mean_size": 13.3, "mean_absolute_difference_in_changes_between_members_as_percent_of_their_mean_size": 8.0}, "rev-vdW-DF2 against r²SCAN+rVV10": {"on_each_member's_sign": {"agree": 2, "disagree": 0}, "on_each_pair's_order": {"agree": 1, "disagree": 0}, "mean_difference": -1.01, "mean_absolute_difference_as_percent_of_the_mean_size": 21.4, "mean_absolute_difference_in_changes_between_members_as_percent_of_their_mean_size": 6.0}, "ωB97M-V against r²SCAN+rVV10": {"on_each_member's_sign": {"agree": 2, "disagree": 0}, "on_each_pair's_order": {"agree": 1, "disagree": 0}, "mean_difference": -0.2, "mean_absolute_difference_as_percent_of_the_mean_size": 4.2, "mean_absolute_difference_in_changes_between_members_as_percent_of_their_mean_size": 4.0}, "RPBE against r²SCAN+rVV10": {"on_each_member's_sign": {"agree": 2, "disagree": 0}, "on_each_pair's_order": {"agree": 1, "disagree": 0}, "mean_difference": -3.47, "mean_absolute_difference_as_percent_of_the_mean_size": 73.2, "mean_absolute_difference_in_changes_between_members_as_percent_of_their_mean_size": 138.0}}}, {"quantity": "the energy of the whole removal from this site, in eV", "methods_and_checks": ["A model of a step in thermal atomic layer etching. Materials and reagents are varied systematically, so this pair needn't be a known or workable etch. Each value is the energy of its equation's right side less the left, so a large positive one is a very unfavourable step. What isn't in square brackets is a gas. Each gas is the one written molecule, though some would condense or form dimers, as those of Al and Ga do strongly. Plane-wave PAW DFT, with no zero-point terms. Learned potentials proposed the structures, r²SCAN+rVV10 converged them, and any other method is a single point on those. RPBE has no dispersion term, so can put a state that dispersion binds, as it does a large adsorbed molecule, far too high. This sort of step hasn't been checked against measurements on surfaces. With two or more ligands on the atom, one search alone can miss a far lower form. "], "members": [{"member": "1", "note": "[surface] + pyridine → [vacancy] + SnF₄(py).", "r²SCAN+rVV10": 3.11, "HSE06-D3(BJ)": 2.71, "rev-vdW-DF2": 1.99, "RPBE": 0.59, "ωB97M-V": 2.93}, {"member": "2", "note": "[surface] + 2 pyridine → [vacancy] + SnF₄(py)₂.", "r²SCAN+rVV10": 1.79, "HSE06-D3(BJ)": 1.52, "rev-vdW-DF2": 0.85, "RPBE": -0.12, "ωB97M-V": 1.67}], "agreement": {"margin": 0.03, "all methods but RPBE": {"on_each_member's_sign": {"agree": 2, "disagree": 0}, "on_each_pair's_order": {"agree": 1, "disagree": 0}}, "all methods": {"on_each_member's_sign": {"agree": 1, "disagree": 1}, "on_each_pair's_order": {"agree": 1, "disagree": 0}}, "HSE06-D3(BJ) against r²SCAN+rVV10": {"on_each_member's_sign": {"agree": 2, "disagree": 0}, "on_each_pair's_order": {"agree": 1, "disagree": 0}, "mean_difference": -0.335, "mean_absolute_difference_as_percent_of_the_mean_size": 13.7, "mean_absolute_difference_in_changes_between_members_as_percent_of_their_mean_size": 9.8}, "rev-vdW-DF2 against r²SCAN+rVV10": {"on_each_member's_sign": {"agree": 2, "disagree": 0}, "on_each_pair's_order": {"agree": 1, "disagree": 0}, "mean_difference": -1.03, "mean_absolute_difference_as_percent_of_the_mean_size": 42.0, "mean_absolute_difference_in_changes_between_members_as_percent_of_their_mean_size": 13.6}, "ωB97M-V against r²SCAN+rVV10": {"on_each_member's_sign": {"agree": 2, "disagree": 0}, "on_each_pair's_order": {"agree": 1, "disagree": 0}, "mean_difference": -0.15, "mean_absolute_difference_as_percent_of_the_mean_size": 6.1, "mean_absolute_difference_in_changes_between_members_as_percent_of_their_mean_size": 4.5}, "RPBE against r²SCAN+rVV10": {"on_each_member's_sign": {"agree": 1, "disagree": 1}, "on_each_pair's_order": {"agree": 1, "disagree": 0}, "mean_difference": -2.21, "mean_absolute_difference_as_percent_of_the_mean_size": 90.4, "mean_absolute_difference_in_changes_between_members_as_percent_of_their_mean_size": 46.2}}}, {"quantity": "the energy of the whole removal from the bulk crystal, in eV", "methods_and_checks": ["A model of a step in thermal atomic layer etching. Materials and reagents are varied systematically, so this pair needn't be a known or workable etch. Each value is the energy of its equation's right side less the left, so a large positive one is a very unfavourable step. What isn't in square brackets is a gas. Each gas is the one written molecule, though some would condense or form dimers, as those of Al and Ga do strongly. Plane-wave PAW DFT, with no zero-point terms. Learned potentials proposed the structures, r²SCAN+rVV10 converged them, and any other method is a single point on those. RPBE has no dispersion term, so can put a state that dispersion binds, as it does a large adsorbed molecule, far too high. This sort of step hasn't been checked against measurements on surfaces. With two or more ligands on the atom, one search alone can miss a far lower form. "], "members": [{"member": "1", "note": "[Sn's share of the crystal] + pyridine → SnF₄(py).", "r²SCAN+rVV10": 0.68, "HSE06-D3(BJ)": 0.41, "rev-vdW-DF2": 0.18, "RPBE": -0.59, "ωB97M-V": 0.6}, {"member": "2", "note": "[Sn's share of the crystal] + 2 pyridine → SnF₄(py)₂.", "r²SCAN+rVV10": -0.64, "HSE06-D3(BJ)": -0.78, "rev-vdW-DF2": -0.96, "RPBE": -1.29, "ωB97M-V": -0.66}], "agreement": {"margin": 0.03, "all methods but RPBE": {"on_each_member's_sign": {"agree": 2, "disagree": 0}, "on_each_pair's_order": {"agree": 1, "disagree": 0}}, "all methods": {"on_each_member's_sign": {"agree": 1, "disagree": 1}, "on_each_pair's_order": {"agree": 1, "disagree": 0}}, "HSE06-D3(BJ) against r²SCAN+rVV10": {"on_each_member's_sign": {"agree": 2, "disagree": 0}, "on_each_pair's_order": {"agree": 1, "disagree": 0}, "mean_difference": -0.205, "mean_absolute_difference_as_percent_of_the_mean_size": 31.1, "mean_absolute_difference_in_changes_between_members_as_percent_of_their_mean_size": 9.8}, "rev-vdW-DF2 against r²SCAN+rVV10": {"on_each_member's_sign": {"agree": 2, "disagree": 0}, "on_each_pair's_order": {"agree": 1, "disagree": 0}, "mean_difference": -0.41, "mean_absolute_difference_as_percent_of_the_mean_size": 62.1, "mean_absolute_difference_in_changes_between_members_as_percent_of_their_mean_size": 13.6}, "ωB97M-V against r²SCAN+rVV10": {"on_each_member's_sign": {"agree": 2, "disagree": 0}, "on_each_pair's_order": {"agree": 1, "disagree": 0}, "mean_difference": -0.05, "mean_absolute_difference_as_percent_of_the_mean_size": 7.6, "mean_absolute_difference_in_changes_between_members_as_percent_of_their_mean_size": 4.5}, "RPBE against r²SCAN+rVV10": {"on_each_member's_sign": {"agree": 1, "disagree": 1}, "on_each_pair's_order": {"agree": 1, "disagree": 0}, "mean_difference": -0.96, "mean_absolute_difference_as_percent_of_the_mean_size": 145.5, "mean_absolute_difference_in_changes_between_members_as_percent_of_their_mean_size": 47.0}}}]}